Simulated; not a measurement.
{"series": "Single impacts of Cl on bare TiN(100), along the normal, aimed at point 1 of an evenly scattered sequence", "what_changes": "the impact's energy", "about": "These values are gathered from the members' own records, and the series may have further members that aren't given here. A pair of members is compared in the methods that have both. The methods disagree on it if two put it in opposite orders, each by more than any stated margin, and it's otherwise too close to tell if one is within that margin. Signs are counted likewise. A percentage is null where the mean size is within the margin. Agreement between methods doesn't show that they're right.", "quantities": [{"quantity": "the share of its energy that the projectile takes away, in %", "methods_and_checks": ["Each value is from one trajectory of a neutral atom into a slab at rest, by Born–Oppenheimer dynamics in VASP in the functional that is named. It hasn't been checked against measurements. The periodic cells are small, which can change what leaves and the damage. Such cells were tested against much larger ones with Ar, on a learned potential. Where either cell lost an atom off its top, both lost as many in about 70%. The counts of broken bonds differed by 28% of their mean. Bonds are judged by distance."], "members": [{"member": "5 eV", "note": "In r²SCAN: The Cl is reflected, but lacks 2.24 eV along the normal to get away, and so would fall back and probably bond, which wasn't followed. Nothing else leaves within 249 fs. No bond is left broken or new. Its own record lists a doubt.", "r²SCAN": 0.0}, {"member": "25 eV", "note": "In r²SCAN: The Cl is reflected, but lacks 1.29 eV along the normal to get away, and so would fall back and probably bond, which wasn't followed. Nothing else leaves within 356 fs. No bond is left broken or new. Its own record lists a doubt.", "r²SCAN": 0.0}]}, {"quantity": "the projectile's greatest depth beneath the host's highest atom, in Å", "methods_and_checks": ["Each value is from one trajectory of a neutral atom into a slab at rest, by Born–Oppenheimer dynamics in VASP in the functional that is named. It hasn't been checked against measurements."], "members": [{"member": "5 eV", "note": "Its own record lists a doubt.", "r²SCAN": -1.24}, {"member": "25 eV", "note": "Its own record lists a doubt.", "r²SCAN": -0.45}]}, {"quantity": "the greatest kinetic energy of any of the slab's atoms, in eV", "methods_and_checks": ["Each value is from one trajectory of a neutral atom into a slab at rest, by Born–Oppenheimer dynamics in VASP in the functional that is named. It hasn't been checked against measurements."], "members": [{"member": "5 eV", "note": "Its own record lists a doubt.", "r²SCAN": 2.65}, {"member": "25 eV", "note": "Its own record lists a doubt.", "r²SCAN": 8.65}]}, {"quantity": "the potential energy at the step with the greatest force on the projectile, in eV", "methods_and_checks": ["Single points in VASP on structures from one r²SCAN trajectory for each member, counted from the slab at rest and the projectile far away. All the methods share those structures, and what an impact leaves is partly chance, so their agreement doesn't make a jump between members a trend. No such energy has been checked against a measurement."], "members": [{"member": "5 eV", "note": "Its own record lists a doubt.", "r²SCAN": 2.62, "r²SCAN+rVV10": 2.42, "PBEsol": 2.13, "RPBE": 3.43}, {"member": "25 eV", "note": "Its own record lists a doubt.", "r²SCAN": 11.15, "r²SCAN+rVV10": 10.94, "PBEsol": 10.16, "RPBE": 11.87}], "agreement": {"margin": 0.2, "all methods": {"on_each_member's_sign": {"agree": 2, "disagree": 0}, "on_each_pair's_order": {"agree": 1, "disagree": 0}}, "r²SCAN+rVV10 against r²SCAN": {"on_each_member's_sign": {"agree": 2, "disagree": 0}, "on_each_pair's_order": {"agree": 1, "disagree": 0}, "mean_difference": -0.205, "mean_absolute_difference_as_percent_of_the_mean_size": 3.0, "mean_absolute_difference_in_changes_between_members_as_percent_of_their_mean_size": 0.1}, "PBEsol against r²SCAN": {"on_each_member's_sign": {"agree": 2, "disagree": 0}, "on_each_pair's_order": {"agree": 1, "disagree": 0}, "mean_difference": -0.74, "mean_absolute_difference_as_percent_of_the_mean_size": 10.7, "mean_absolute_difference_in_changes_between_members_as_percent_of_their_mean_size": 5.9}, "RPBE against r²SCAN": {"on_each_member's_sign": {"agree": 2, "disagree": 0}, "on_each_pair's_order": {"agree": 1, "disagree": 0}, "mean_difference": 0.765, "mean_absolute_difference_as_percent_of_the_mean_size": 11.1, "mean_absolute_difference_in_changes_between_members_as_percent_of_their_mean_size": 1.1}}}]}